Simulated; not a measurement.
{"series": "Wet etching by HF₂⁻, with 3 further water molecules: Ge(SiH₃)–SiH₃, with H or OH on the centre", "what_changes": "the number of OH groups on the centre", "about": "These values are gathered from the members' own records, and the series may have further members that aren't given here. A pair of members is compared in the methods that have both. The methods disagree on it if two put it in opposite orders, each by more than any stated margin, and it's otherwise too close to tell if one is within that margin. Signs are counted likewise. A percentage is null where the mean size is within the margin. Agreement between methods doesn't show that they're right.", "quantities": [{"quantity": "the free-energy barrier at 25 °C, in kJ/mol, as the largest rise from the separate reactants, their complex or an intermediate", "methods_and_checks": ["Each cluster is a free molecule, whose name gives the bond that breaks after a dash, or as atoms 1 and 2 of its SMILES, and one step's rate isn't a film's etch rate. The functionals' values are def2-TZVPD single points by PySCF 2.15.1, in SMD water unless another continuum is named, on B3LYP-D4's structures, which a learned potential proposed, and with B3LYP-D4's vibrations. Any CCSD(T) is Psi4 1.11's DLPNO, with MP2's correction to the basis limit and ωB97M-V's solvation. The separate reactants are the cluster alone, and the etchant with its waters, each at 1 mol/L but for water, which is pure. Every method's barrier is along the path whose top is the lowest found by ωB97M-V, though it may start from a minimum beside that path, and every method's highest free energy is on that same path, which needn't be the lowest by the other methods. These calculations missed their check against measurements. ωB97M-V's barriers are 13 kJ/mol (17%) off on average for molecules in water, and order 49 of 53 clearly different pairs rightly, but its differences are about as far off as the measured ones are large. Against films' etch rates it's 27 kJ/mol (30%) off for Si, Ge and their compounds, and 44 (54%) too low for metals' oxides. It orders only 24 of 35 clear pairs of films rightly, and wrongly makes nitride faster than silica in dilute HF, and Ge slower than Si in H₂O₂."], "members": [{"member": "GeH₂(SiH₃)–SiH₃", "note": "Direct.", "ωB97M-V": 169.4, "PBE0-D3(BJ)": 172.0, "r²SCAN-D4": 164.1, "LC-ωPBE-D3(BJ)": 182.6, "CCSD(T)": 190.7, "ωB97M-V in C-PCM": 172.1}, {"member": "GeH(SiH₃)(OH)–SiH₃", "note": "Direct.", "ωB97M-V": 149.0, "PBE0-D3(BJ)": 150.7, "r²SCAN-D4": 140.7, "LC-ωPBE-D3(BJ)": 165.8, "ωB97M-V in C-PCM": 146.7}, {"member": "Ge(SiH₃)(OH)₂–SiH₃", "note": "Associative.", "ωB97M-V": 141.5, "PBE0-D3(BJ)": 136.9, "r²SCAN-D4": 130.9, "LC-ωPBE-D3(BJ)": 159.3, "CCSD(T)": 159.6, "ωB97M-V in C-PCM": 131.7}], "agreement": {"margin": 4.0, "all methods": {"on_each_member's_sign": {"agree": 3, "disagree": 0}, "on_each_pair's_order": {"agree": 3, "disagree": 0}}, "PBE0-D3(BJ) against ωB97M-V": {"on_each_member's_sign": {"agree": 3, "disagree": 0}, "on_each_pair's_order": {"agree": 3, "disagree": 0}, "mean_difference": -0.1, "mean_absolute_difference_as_percent_of_the_mean_size": 1.9, "mean_absolute_difference_in_changes_between_members_as_percent_of_their_mean_size": 25.8}, "r²SCAN-D4 against ωB97M-V": {"on_each_member's_sign": {"agree": 3, "disagree": 0}, "on_each_pair's_order": {"agree": 3, "disagree": 0}, "mean_difference": -8.07, "mean_absolute_difference_as_percent_of_the_mean_size": 5.3, "mean_absolute_difference_in_changes_between_members_as_percent_of_their_mean_size": 19.0}, "LC-ωPBE-D3(BJ) against ωB97M-V": {"on_each_member's_sign": {"agree": 3, "disagree": 0}, "on_each_pair's_order": {"agree": 3, "disagree": 0}, "mean_difference": 15.9, "mean_absolute_difference_as_percent_of_the_mean_size": 10.4, "mean_absolute_difference_in_changes_between_members_as_percent_of_their_mean_size": 16.5}, "ωB97M-V in C-PCM against ωB97M-V": {"on_each_member's_sign": {"agree": 3, "disagree": 0}, "on_each_pair's_order": {"agree": 3, "disagree": 0}, "mean_difference": -3.13, "mean_absolute_difference_as_percent_of_the_mean_size": 3.2, "mean_absolute_difference_in_changes_between_members_as_percent_of_their_mean_size": 44.8}, "CCSD(T) against ωB97M-V": {"on_each_member's_sign": {"agree": 2, "disagree": 0}, "on_each_pair's_order": {"agree": 1, "disagree": 0}, "mean_difference": 19.7, "mean_absolute_difference_as_percent_of_the_mean_size": 12.7, "mean_absolute_difference_in_changes_between_members_as_percent_of_their_mean_size": 11.5}}}, {"quantity": "the path's highest free energy above the separate reactants at 25 °C, in kJ/mol", "methods_and_checks": ["Each cluster is a free molecule, whose name gives the bond that breaks after a dash, or as atoms 1 and 2 of its SMILES, and one step's rate isn't a film's etch rate. The functionals' values are def2-TZVPD single points by PySCF 2.15.1, in SMD water unless another continuum is named, on B3LYP-D4's structures, which a learned potential proposed, and with B3LYP-D4's vibrations. Any CCSD(T) is Psi4 1.11's DLPNO, with MP2's correction to the basis limit and ωB97M-V's solvation. The separate reactants are the cluster alone, and the etchant with its waters, each at 1 mol/L but for water, which is pure. Every method's barrier is along the path whose top is the lowest found by ωB97M-V, though it may start from a minimum beside that path, and every method's highest free energy is on that same path, which needn't be the lowest by the other methods. These calculations missed their check against measurements. ωB97M-V's barriers are 13 kJ/mol (17%) off on average for molecules in water, and order 49 of 53 clearly different pairs rightly, but its differences are about as far off as the measured ones are large. Against films' etch rates it's 27 kJ/mol (30%) off for Si, Ge and their compounds, and 44 (54%) too low for metals' oxides. It orders only 24 of 35 clear pairs of films rightly, and wrongly makes nitride faster than silica in dilute HF, and Ge slower than Si in H₂O₂."], "members": [{"member": "GeH₂(SiH₃)–SiH₃", "ωB97M-V": 169.4, "PBE0-D3(BJ)": 172.0, "r²SCAN-D4": 164.1, "LC-ωPBE-D3(BJ)": 182.6, "CCSD(T)": 190.7, "ωB97M-V in C-PCM": 172.1}, {"member": "GeH(SiH₃)(OH)–SiH₃", "ωB97M-V": 149.0, "PBE0-D3(BJ)": 150.7, "r²SCAN-D4": 140.7, "LC-ωPBE-D3(BJ)": 165.8, "ωB97M-V in C-PCM": 146.7}, {"member": "Ge(SiH₃)(OH)₂–SiH₃", "ωB97M-V": 141.5, "PBE0-D3(BJ)": 136.9, "r²SCAN-D4": 130.9, "LC-ωPBE-D3(BJ)": 159.3, "CCSD(T)": 159.6, "ωB97M-V in C-PCM": 131.7}], "agreement": {"margin": 4.0, "all methods": {"on_each_member's_sign": {"agree": 3, "disagree": 0}, "on_each_pair's_order": {"agree": 3, "disagree": 0}}, "PBE0-D3(BJ) against ωB97M-V": {"on_each_member's_sign": {"agree": 3, "disagree": 0}, "on_each_pair's_order": {"agree": 3, "disagree": 0}, "mean_difference": -0.1, "mean_absolute_difference_as_percent_of_the_mean_size": 1.9, "mean_absolute_difference_in_changes_between_members_as_percent_of_their_mean_size": 25.8}, "r²SCAN-D4 against ωB97M-V": {"on_each_member's_sign": {"agree": 3, "disagree": 0}, "on_each_pair's_order": {"agree": 3, "disagree": 0}, "mean_difference": -8.07, "mean_absolute_difference_as_percent_of_the_mean_size": 5.3, "mean_absolute_difference_in_changes_between_members_as_percent_of_their_mean_size": 19.0}, "LC-ωPBE-D3(BJ) against ωB97M-V": {"on_each_member's_sign": {"agree": 3, "disagree": 0}, "on_each_pair's_order": {"agree": 3, "disagree": 0}, "mean_difference": 15.9, "mean_absolute_difference_as_percent_of_the_mean_size": 10.4, "mean_absolute_difference_in_changes_between_members_as_percent_of_their_mean_size": 16.5}, "ωB97M-V in C-PCM against ωB97M-V": {"on_each_member's_sign": {"agree": 3, "disagree": 0}, "on_each_pair's_order": {"agree": 3, "disagree": 0}, "mean_difference": -3.13, "mean_absolute_difference_as_percent_of_the_mean_size": 3.2, "mean_absolute_difference_in_changes_between_members_as_percent_of_their_mean_size": 44.8}, "CCSD(T) against ωB97M-V": {"on_each_member's_sign": {"agree": 2, "disagree": 0}, "on_each_pair's_order": {"agree": 1, "disagree": 0}, "mean_difference": 19.7, "mean_absolute_difference_as_percent_of_the_mean_size": 12.7, "mean_absolute_difference_in_changes_between_members_as_percent_of_their_mean_size": 11.5}}}]}